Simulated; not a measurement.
{"reaction": "InCl3 + Al(C2H5)3 → In(C2H5)Cl2 + Al(C2H5)2Cl", "what": "Exchange of ligands in the gas: Cl on In changes places with C2H5 on the Al of Al(C2H5)3.", "about": "One reaction of two uncharged molecules in the gas. The first is a precursor for atomic layer or chemical vapour deposition, a fragment of one or the product of its earlier exchanges, and the other a co-reactant, etchant, by-product or radical that it may meet. Such reactions run where doses overlap, and are only analogues of those on a surface. The reaction was listed by rule, so the same pair may react faster in another way, and its molecules may never have been made. Each is taken as a monomer, though some, such as BH3 and many of Al's, dimerise. Formulas show which atoms are joined, and no multiple bonds.", "method": {"program": "PySCF 2.15.1, in Gaussian basis sets with density fitting. Elements beyond Kr have scalar-relativistic core potentials, and lighter ones no relativity.", "search": "The learned potential OrbMol-v2 searched each molecule's shapes, conformers and spins. It sought the path from random guesses with the bonds half made, and by drawing the free molecules together, and followed each saddle down on both sides. Isomers of one complex are taken to interconvert freely.", "structures": "The lowest few forms of each molecule and the lowest path's saddles were relaxed in ωB97X-D3(BJ), in def2-TZVP with def2-SVP on C and H. So were that path's intermediates, and the reactants' complex and the deepest one where the potential binds them by over 34 kJ/mol, in one whole spin. That functional also gave the harmonic vibrations (by finite differences), the dipoles, the Mayer bond orders and the Hirshfeld charges, whose free atoms are spherical, spin-restricted Hartree–Fock ones.", "energies": "Single points on those structures in def2-TZVPD, with no counterpoise correction. ωB97M-V is the main method, and each molecule has the spin that is lowest in it. Open shells are unrestricted, and so is a singlet saddle, pair's complex or molecule with a partly filled d shell, where ωB97X-D3(BJ) finds that lower. Those states were tested for stability only in that functional, from which the others start. The d⁰ molecules of Cr, Ru and Os were tested too, unless a doubt says otherwise, but are taken as open shells only where all four functionals prefer that by 8 kJ/mol or more, since exact exchange favours it. Other singlet molecules are restricted and untested. r²SCAN has no exact exchange, and usually puts barriers too low. Spin–orbit coupling is left out, but for the levels of free O, OH and halogen atoms, which are from separate first-order PBE0 runs in our DFT code.", "CCSD(T)": "On restricted Hartree–Fock orbitals with a frozen core, in def2-TZVPP, plus MP2's change on going to def2-QZVPP. It isn't extrapolated to a complete basis. Transition metals' outer s and p shells, and the d shells of Ga to Br and In to I, are correlated in these valence bases with no counterpoise correction, which overbinds their saddles and complexes (by up to 26 kJ/mol, or 39%, in a few tests in MP2).", "thermal_terms": "Ideal gases at 1 bar, of rigid rotors with unscaled harmonic vibrations, each in one conformer. The entropy of modes under about 100 cm⁻¹ is damped by Grimme's formula. All the methods share these terms.", "rates": "Transition-state theory from the free reactants over each saddle, with Eckart's tunnelling. That is in series with their meeting, as hard spheres 5 Å across, and with the products' parting, by detailed balance with such a meeting (or for a single product, with its falling apart at kT/h). They're forward rates, in the limit of high pressure, with any complex in a steady state. An error of 10 kJ/mol changes one eightfold at 300 °C. The shared entropies' error can be tenfold too, and isn't in the spread."}, "known_errors": ["Against measurements on small molecules, ωB97M-V missed three of our five marks. Its reaction enthalpies are off by 7 kJ/mol on average (8%) in 27 cases with no transition metal, which passed, and by 20 (24%) in 14 with one, which missed. Its 16 rates of abstraction are off threefold on average, which passed. Its 12 other rates are off twentyfold, and their changes between like cases by 106%, which missed. The worst are its only two of transition metals: Ti(NMe2)4 with NH3 is ten million times too slow, for no known reason, and Fe(CO)4 with H2, which changes spin, 20,000 times too fast. Its 20 activation energies are off by 7 kJ/mol (42%), which missed. In that order CCSD(T), which lacks that Ti case, is off by 6%, 16%, elevenfold, eightfold and 21%. Four more cases have no calculated rate. Nearly all the rates are of silanes and germanes, and none is of Mo, W, Ru, Rh or Ir, nor of an exchange between centres, a silylation, an addition to an oxo or a transfer of O.", "In 47 random cases with a rate, most of them small, a separate search from other random starts gave one over ten times higher in 1 (2%), by 300,000 times, and over ten times lower in 2.", "DFT refines only the potential's lowest saddle for a stage, unless that fails. "], "molecules": {"InCl3": {"spin": "singlet", "reacting_bonds": ["In–Cl 2.28 Å, order 1.06"], "charges_e": ["In +0.67"], "dipole_D": 0.01, "symmetry_number": 6}, "Al(C2H5)3": {"spin": "singlet", "reacting_bonds": ["Al–C 1.96 Å, order 1.03"], "charges_e": ["Al +0.57"], "dipole_D": 0.0, "symmetry_number": 3}, "In(C2H5)Cl2": {"spin": "singlet", "reacting_bonds": ["In–C 2.12 Å, order 1.02"], "charges_e": ["In +0.62"], "dipole_D": 4.01, "symmetry_number": 1}, "Al(C2H5)2Cl": {"spin": "singlet", "reacting_bonds": ["Al–Cl 2.11 Å, order 1.14"], "charges_e": ["Al +0.56"], "dipole_D": 2.16, "symmetry_number": 2}}, "reaction_enthalpy_at_298_K_kJ_mol": {"ωB97M-V": -79.0, "PW6B95-D3(BJ)": -80.3, "PBE0-D3(BJ)": -80.0, "r²SCAN-D4": -82.0, "CCSD(T)": -82.5, "range": "3.5 kJ/mol, 4% of their mean size", "signs": "agree"}, "of_which_zero_point_kJ_mol": 3.5, "reaction_entropy_at_298_K_J_mol_K": 16.7, "ωB97M-V_reaction_free_energy_at_1_bar_kJ_mol": {"100 °C": -85.3, "200 °C": -87.0, "300 °C": -88.7, "400 °C": -90.4}, "paths": [{"whole_spin": "singlet", "tries": 100, "path": "The lowest found. A lower one may exist.", "stages": [{"saddle_between": "an intermediate with both the old and the new bonds and the products' complex, by descents in DFT", "imaginary_mode_cm-1": "34i", "enthalpy_over_the_free_reactants_at_298_K_kJ_mol": {"ωB97M-V": -122.5, "PW6B95-D3(BJ)": -122.5, "PBE0-D3(BJ)": -120.6, "r²SCAN-D4": -120.7, "range": "1.9 kJ/mol, 2% of their mean size", "signs": "agree"}, "of_which_zero_point_kJ_mol": 7.5, "entropy_at_298_K_J_mol_K": -184.2, "parting": ["In–Cl 2.68 Å, order 0.31", "Al–C 3.26 Å, order 0.04"], "forming": ["In–C 2.15 Å, order 0.97", "Al–Cl 2.18 Å, order 0.90"], "charge_on_the_first_reactants_atoms_e": -0.18, "structure_Å": "In 0.00 0.00 0.00; Cl -1.93 -0.91 0.96; Cl -1.06 2.32 -0.82; Cl 1.50 0.84 1.55; Al -1.98 1.29 -2.51; C 0.54 -0.72 -1.95; H 0.68 0.14 -2.62; H 1.54 -1.16 -1.82; C -0.42 -1.75 -2.55; H -0.07 -2.12 -3.52; H -1.44 -1.35 -2.71; H -0.55 -2.62 -1.88; C -3.64 0.41 -2.06; H -3.44 -0.61 -1.70; H -4.22 0.29 -3.00; C -4.46 1.17 -1.01; H -4.70 2.20 -1.32; H -5.42 0.67 -0.80; H -3.91 1.24 -0.05; C -1.13 1.65 -4.22; H -0.86 0.68 -4.68; H -1.92 2.06 -4.88; C 0.08 2.60 -4.20; H 0.50 2.76 -5.20; H -0.19 3.58 -3.79; H 0.89 2.21 -3.56"}], "lowest_complexes_found": [{"what": "the products' complex", "enthalpy_over_the_free_reactants_at_298_K_kJ_mol": {"ωB97M-V": -208.6, "PW6B95-D3(BJ)": -209.9, "PBE0-D3(BJ)": -209.7, "r²SCAN-D4": -211.2, "range": "2.6 kJ/mol, 1% of their mean size", "signs": "agree"}, "entropy_at_298_K_J_mol_K": -177.4, "parting": ["In–Cl 2.52 Å, order 0.47", "Al–C 4.35 Å, order 0.00"], "forming": ["In–C 2.13 Å, order 1.05", "Al–Cl 2.30 Å, order 0.67"], "other_bonds_between_the_two": ["Cl–Al 2.30 Å, order 0.66"], "charge_on_the_first_reactants_atoms_e": 0.02}, {"what": "the reactants' complex", "enthalpy_over_the_free_reactants_at_298_K_kJ_mol": {"ωB97M-V": -58.8, "PW6B95-D3(BJ)": -59.2, "PBE0-D3(BJ)": -59.6, "r²SCAN-D4": -60.5, "range": "1.7 kJ/mol, 3% of their mean size", "signs": "agree"}, "entropy_at_298_K_J_mol_K": -180.6, "parting": ["In–Cl 2.35 Å, order 0.78", "Al–C 1.99 Å, order 0.95"], "forming": ["In–C 3.60 Å, order 0.00", "Al–Cl 2.50 Å, order 0.38"], "other_bonds_between_the_two": ["In–C 2.69 Å, order 0.24"], "charge_on_the_first_reactants_atoms_e": 0.1}]}], "rates": {"°C": [100, 200, 300, 400], "log10_rate_constant_cm3_per_molecule_and_s": {"ωB97M-V": [-9.6, -9.5, -9.5, -9.5], "PW6B95-D3(BJ)": [-9.6, -9.5, -9.5, -9.5], "PBE0-D3(BJ)": [-9.6, -9.5, -9.5, -9.5], "r²SCAN-D4": [-9.6, -9.5, -9.5, -9.5], "range": [0.0, 0.0, 0.0, 0.0]}, "ωB97M-V_log10_chance_per_collision": [0.0, 0.0, 0.0, 0.0], "ωB97M-V_limited_at_300_°C_by": "the reactants' meeting, so this is only a ceiling, and the need to line up can make the real rate far lower", "ωB97M-V_tunnelling_factor_at_the_highest_saddle": [1.0, 1.0, 1.0, 1.0]}, "doubts": ["Some of these results are doubtful; see the notes after them."], "notes_on_the_results": {"doubts": ["In DFT the singlet path stops at an intermediate, and the rest of the way wasn't followed, so a higher saddle may have been missed.", "Its highest saddle lies below the free reactants in electronic energy, where transition-state theory overstates the rate."]}, "run_times": ["search over shapes, conformers and spins, with the learned potential OrbMol-v2, 4 runs (4 to 22 atoms): 13 to 98 s each on 4 vCPUs (AMD EPYC).", "ωB97X-D3(BJ) relaxations and vibrations, and single points in four functionals, in PySCF, 4 runs (4 to 22 atoms): 74 to 856 s each on 8 vCPUs (AMD EPYC).", "search for a reaction's path, with the learned potential OrbMol-v2 (26 atoms): 978 s on 16 vCPUs (AMD EPYC).", "ωB97X-D3(BJ) single points along a path, and a saddle search from its top, in PySCF (26 atoms): 7,280 s on 16 vCPUs (AMD EPYC).", "ωB97X-D3(BJ) relaxation of a complex, its vibrations, and single points in four functionals, in PySCF, 2 runs (26 atoms): 2,074 to 2,340 s each on 16 vCPUs (AMD EPYC, Intel Xeon).", "CCSD(T) in a triple-zeta basis, and MP2 in that and a quadruple-zeta one, in PySCF (4 atoms): 120 s on 8 vCPUs (AMD EPYC).", "CCSD(T) in a triple-zeta basis, and MP2 in that and a quadruple-zeta one, in PySCF (22 atoms): 1,993 s on 32 vCPUs (AMD EPYC).", "CCSD(T) in a triple-zeta basis, and MP2 in that and a quadruple-zeta one, in PySCF, 2 runs (10 to 16 atoms): 434 to 795 s each on 16 vCPUs (AMD EPYC)."]}